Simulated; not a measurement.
{"formula": "Y12Ru3In2", "space_group": "I4/mmm", "property": "orbital make-up of the electronic states", "method": {"name": "r²SCAN, with Löwdin's projections of the states", "program": "our DFT code", "known_error": "In our tests on 61 crystals, our DFT code and VASP agreed within 0.05 eV on a centre and 1 point on a share nine times in ten, but another choice of orbitals often changes a share by 10 to 60% of itself, and typically moves a centre by 0.1 eV, or by 0.3 for an early metal's d and 0.7 for a metal's p."}, "notes": ["Our DFT code projects the states on free atoms' orbitals, made orthogonal by Löwdin's method, and our own script averages over energy, so counts and shares are approximate.", "A shell's centre is the mean energy of the middle 80% of its filled states, over all its element's atoms, and its marks are the means around their 10% and 90% points. Its count includes its share of the bonds, so a formally empty shell has one too.", "Energies are from the Fermi level, and states are counted down to −12 eV, or −17 for Y 4d, In 5s and In 5p. A shell may have gaps between its marks, so its centre is a mean and needn't be a level. Weight in a distant band can pull a mark far out, and the centre too.", "Densities of states are of both spins, and are converged to about 5%, except beside narrow peaks and in dips. Those at the Fermi level are averaged over about 0.1 eV, so beside a steep edge they take in its tail.", "The rest of the states lies in shells that aren't named, such as most elements' outer s, or in no orbital, as between the atoms. Most metals' empty p shells aren't projected on, so their neighbours' counts and shares take in part of that weight.", "The d shell of Y is wide enough to take in part of the neighbours' states, so its weight in the filled states and at the Fermi level can be too high.", "These states are calculated without spin–orbit coupling, which would split In 5p."], "caution": "The crystal's structure or ground state is in some doubt; see the notes after the results.", "values": {"filled_shells": {"Y 4d": {"electrons_per_atom": 2.0, "centre_eV": -1.49, "lower_mark_eV": -3.1, "upper_mark_eV": -0.3}, "Ru 4d": {"electrons_per_atom": 7.5, "centre_eV": -2.08, "lower_mark_eV": -2.9, "upper_mark_eV": -1.2}, "In 5s": {"electrons_per_atom": 1.2, "centre_eV": -5.62, "lower_mark_eV": -6.2, "upper_mark_eV": -3.3}, "In 5p": {"electrons_per_atom": 2.7, "centre_eV": -1.53, "lower_mark_eV": -3.1, "upper_mark_eV": -0.4}}, "states_at_the_fermi_level_per_eV_per_atom": 0.78, "mean_states_per_eV_per_atom_in_ranges_from_the_fermi_level": {"−1.5 to 0 eV": 0.9, "−0.3 to 0 eV": 0.73, "0 to 0.3 eV": 0.73, "0 to 1.5 eV": 1.01}, "shares_at_the_fermi_level_percent": {"Y 4d": 70, "In 5p": 10, "Ru 4d": 5, "the rest": 15}, "states_at_the_fermi_level_per_eV_per_atom_of_its_element": {"Y 4d": 0.77, "Ru 4d": 0.23, "In 5s": 0.016, "In 5p": 0.63}}, "structure": {"cell": {"a": 9.742, "c": 9.854}, "sites": [["Y", "8h", 0.318, 0.318, 0], ["Y", "16n", 0, 0.2423, 0.1842], ["Ru", "2a", 0, 0, 0], ["Ru", "4e", 0, 0, 0.3446], ["In", "4c", 0, 0.5, 0]], "relaxed_in": "r²SCAN", "starting_structure": "a guess, made by putting other elements into another crystal's structure, and relaxing or resizing it with learned potentials"}, "ground_state": {"method": "r²SCAN", "program": "our DFT code", "energy_above_hull_meV_per_atom": 8, "magnetic_order": "ferromagnetic", "kind_of_order_is_decided_in_this_method": false}, "notes_on_the_results": {"notes": ["Within 1.5 eV of the Fermi level the density of states, per eV and atom and averaged over about 0.1 eV, is highest (1.78) at +1.45 eV. Within 1.5 eV of the Fermi level it is lowest (0.42) at +0.60 eV.", "The remaining notes are on the crystal's structure and ground state.", "The magnetic order is undecided, since the lowest states are too close to rank with confidence. DFT often gives a metal weak moments that the real one lacks, so this one's may not be real."]}, "run_times": {"this_property": ["Our DFT code, r²SCAN single point with density of states (17 atoms, 5×5×5 k-mesh, 10×10×10 k-mesh for the density of states, spin-polarised): 89 s on 16 vCPUs (AMD EPYC)."]}}